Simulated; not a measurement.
{"formula": "SrAgP2O7", "space_group": "P2_1/c", "property": "effective masses", "method": {"name": "r²SCAN without spin–orbit coupling or phonons, as the bare bands' conductivity masses, averaged over each edge's carriers at 300 K", "program": "The DFT code and BoltzTraP2 26.3.1"}, "notes": ["A carrier's mass is the harmonic mean over directions.", "The distance to the next band is the least at one k-point, among the states within 0.1 eV of the edge.", "The moments are held in their order, which a real crystal may have lost at 300 K. Another order, even of nearly the same energy, can halve or double a heavy mass.", "Values are capped at 50 mₑ. A heavier mass is only rough, and the interpolation's noise can make it far too light.", "Coordinates of k are in the reciprocal axes of the conventional cell.", "The remaining notes are on the crystal's structure and ground state.", "r²SCAN can choose the wrong magnetic order, or give one to a crystal that really has none."], "caution": "Some of these results are doubtful; see the notes after them.", "structure": {"cell": {"a": 5.534, "b": 8.405, "c": 13.769, "beta": 113.57}, "sites": [["Ag", "4e", 0.1778, 0.1435, 0.3935], ["Sr", "4e", 0.4916, 0.6613, 0.7761], ["P", "4e", 0.0903, 0.5397, 0.3391], ["P", "4e", 0.1778, 0.7008, 0.9851], ["O", "4e", 0.0068, 0.1297, 0.8492], ["O", "4e", 0.1127, 0.1643, 0.5387], ["O", "4e", 0.1642, 0.1288, 0.2297], ["O", "4e", 0.1933, 0.6147, 0.4559], ["O", "4e", 0.265, 0.6084, 0.9079], ["O", "4e", 0.3065, 0.5558, 0.2992], ["O", "4e", 0.3615, 0.6832, 0.0993]], "relaxed_in": "r²SCAN", "starting_structure": "a guess, made by putting other elements into another crystal's structure, and relaxing or resizing it with learned potentials"}, "values": {"electron_mass_mₑ": "over 50", "electron_masses_by_direction_mₑ": {"at 3° from a": 34, "at 3° from the normal to the ab plane": "over 50", "along b": "over 50"}, "electron_density_of_states_mass_mₑ": 18, "effective_density_of_conduction_states_at_300_K_per_cm3": 1.9e+21, "conduction_bottom_at": "zone-boundary point k = (0.5, 0, 0)", "distance_to_the_next_conduction_band_of_its_spin_eV": 0.02, "hole_mass_mₑ": 29, "hole_masses_by_direction_mₑ": {"along b": 16, "along a": 26, "normal to the ab plane": "over 50"}, "hole_density_of_states_mass_mₑ": 12, "effective_density_of_valence_states_at_300_K_per_cm3": 1e+21, "valence_top_at": "zone-boundary point k = (0, 0.5, 0)", "distance_to_the_next_valence_band_of_its_spin_eV": 0.03}, "ground_state": {"method": "r²SCAN", "program": "dft", "energy_above_hull_meV_per_atom": 0, "magnetic_order": "antiferromagnetic"}, "notes_on_the_results": {"notes": ["Electrons, whose edge lies at the zone-boundary point k = (0.5, 0, 0): 33.5 mₑ at 3° from a, 280 at 3° from the normal to the ab plane and 320 along b, with a harmonic mean of 82. Their density-of-states mass, with all bands and valleys, is 18.1 mₑ. At the edge's own wavevector, the next band of its spin lies 0.04 eV higher. Among the states within 0.1 eV of the edge, that vertical distance falls to about 0.02 eV.", "Holes, whose edge lies at the zone-boundary point k = (0, 0.5, 0): 16.5 mₑ along b, 26.2 along a and 240 normal to the ab plane, with a harmonic mean of 29.2. Their density-of-states mass, with all bands and valleys, is 11.8 mₑ. At the edge's own wavevector, the next band of its spin lies 0.07 eV lower. Among the states within 0.1 eV of the edge, that vertical distance falls to about 0.03 eV.", "The gap of these bands, 0.95 eV, is well under HSE06's, 2.36, so their edges may be other states than the real ones, or have other shapes.", "The remaining notes are on the crystal's structure and ground state.", "Without a U, the gap in r²SCAN of a compound with moments on an open d shell can be several times too narrow."], "on_the_method": {"known_error": "We have no test on magnets or on bands as narrow as its electrons' and holes', whose masses depend strongly on the functional, and whose real carriers often hop as small polarons."}}, "run_times": {"this_property": ["r²SCAN single point with band energies, 7 runs (44 atoms, 72 k-points, spin-polarised): from 41 s (bands at 1 k-point) to 3.0 min (bands at 160 k-points) on 16 vCPUs (AMD EPYC), summing to 15 min.", "BoltzTraP2, band interpolation and Boltzmann transport (44 atoms, 12 bands, 70 irreducible k-points): 3 s on 4 vCPUs (AMD EPYC).", "Together these used 4.0 vCPU-hours."]}}